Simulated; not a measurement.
{"formula": "Y2PtGe6", "space_group": "Cmce", "property": "Bader charges", "method": {"name": "r²SCAN, with Bader's analysis of the density", "program": "our DFT code", "known_error": "In our tests on over 100 crystals, our DFT code's and VASP's mean charges of an element differed by 0.01 e in the median, and by about 0.3 e at most, in perchlorates, where our DFT code's match a calculation with all the electrons."}, "notes": ["Sites are numbered by element in the order of the structure's list, and are given only where an element's atoms differ by 0.05 e or more.", "A Bader charge is not an oxidation state: in a salt it's usually smaller, and in an alloy it also counts how the atoms share the space.", "Our own script averages the atoms' charges, and gives any maximum of the density on a bond between two like atoms of a non-metal or metalloid to those atoms.", "Electrons between the atoms, as in an electride, count as an atom's unless the density has a maximum there.", "The values leave out spin–orbit coupling."], "values": {"mean_charges_e": {"Y": 1.69, "Pt": -1.31, "Ge": -0.34}, "charges_of_unlike_sites_e": {"Ge1": -0.06, "Ge2": -1.05, "Ge3": -0.75, "Ge4": -0.06, "Ge5": -0.07}, "mean_basin_volumes_Å3": {"Y": 15.7, "Pt": 23.1, "Ge": 20.7}}, "structure": {"cell": {"a": 8.146, "b": 8.043, "c": 21.793}, "sites": [["Y", "16g", 0.2489, 0.1246, 0.0804], ["Pt", "8f", 0, 0.1258, 0.8584], ["Ge", "8f", 0, 0.096, 0.3063], ["Ge", "8f", 0, 0.1198, 0.541], ["Ge", "8f", 0, 0.1309, 0.9713], ["Ge", "8f", 0, 0.1532, 0.1933], ["Ge", "16g", 0.2228, 0.1254, 0.6935]], "relaxed_in": "r²SCAN", "starting_structure": "a guess, made by putting other elements into another crystal's structure, and relaxing or resizing it with learned potentials"}, "ground_state": {"method": "r²SCAN", "program": "our DFT code", "energy_above_hull_meV_per_atom": 0, "magnetic_order": "none"}, "run_times": {"this_property": ["Our DFT code, r²SCAN single point with Bader charges (36 atoms, 144 k-points): 78 s on 16 vCPUs (Intel Xeon)."]}}